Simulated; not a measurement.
{"reaction": "Hf(N(CH3)2)4 + SiH3NHSiH3 → Hf(N(SiH3)2)(N(CH3)2)3 + HN(CH3)2", "site": "SiH3NHSiH3 stands for an imide bridge. The surface is silicon nitride.", "what": "Exchange. It breaks Hf–N and H–N, and makes Hf–N and H–N.", "about": "In area-selective deposition, unwanted growth often starts at a few sites or flaws of the surface that should stay bare. This is one first reaction at such a site, of a precursor, a fragment of one, an inhibitor, a co-reactant or a by-product. The second reactant is a small molecule that stands for one site of a surface, and its other groups only cap the bonds that would go on into the solid. It's free in the gas, so it lacks the solid's stiffness, crowding and neighbouring sites, and a cap that bends round and binds can set a value or a trend. Each molecule is taken as a monomer, though some dimerise, as many of Al's do. The entropies and rates are those of two free molecules, so they don't give a chance of sticking to a surface. The reaction was listed by rule, so the same pair may react faster in another way, and its molecules may never have been made. A complex may be held by a cap, and needn't be the lowest. Formulas show which atoms were joined at the start, and no multiple bonds.", "method": {"program": "PySCF 2.15.1, in Gaussian basis sets with density fitting. Elements beyond Kr have scalar-relativistic core potentials, and lighter ones no relativity.", "search": "The learned potential OrbMol-v2 searched each molecule's shapes, conformers and spins. It sought the path from random guesses with the bonds half made, and by drawing the free molecules together, and followed each saddle down on both sides. Isomers of one complex are taken to interconvert freely.", "structures": "The lowest few forms of each molecule and the lowest path's saddles were relaxed in ωB97X-D3(BJ), in def2-TZVP with def2-SVP on C and H. So were that path's intermediates, and the reactants' complex and the deepest one where the potential binds them by over 34 kJ/mol, in one whole spin. That functional also gave the harmonic vibrations (by finite differences), the dipoles, the Mayer bond orders and the Hirshfeld charges, whose free atoms are spherical, spin-restricted Hartree–Fock ones.", "energies": "Single points on those structures in def2-TZVPD, with no counterpoise correction. ωB97M-V is the main method, and each molecule has the spin that is lowest in it. Open shells are unrestricted, and so is a singlet saddle, pair's complex or molecule with a partly filled d shell, where ωB97X-D3(BJ) finds that lower. Those states were tested for stability only in that functional, from which the others start. The d⁰ molecules of Cr, Ru and Os were tested too, unless a doubt says otherwise, but are taken as open shells only where all four functionals prefer that by 8 kJ/mol or more, since exact exchange favours it. Other singlet molecules are restricted and untested. r²SCAN has no exact exchange, and usually puts barriers too low. Spin–orbit coupling is left out, but for the levels of free O, OH and halogen atoms, which are from separate first-order PBE0 runs in our DFT code.", "thermal_terms": "Ideal gases at 1 bar, of rigid rotors with unscaled harmonic vibrations, each in one conformer. The entropy of modes under about 100 cm⁻¹ is damped by Grimme's formula. All the methods share these terms.", "rates": "Transition-state theory from the free reactants over each saddle, with Eckart's tunnelling. That is in series with their meeting, as hard spheres 5 Å across, and with the products' parting, by detailed balance with such a meeting (or for a single product, with its falling apart at kT/h). They're forward rates, in the limit of high pressure, with any complex in a steady state. An error of 10 kJ/mol changes one eightfold at 300 °C. The shared entropies' error can be tenfold too, and isn't in the spread."}, "known_errors": ["Against measurements on small molecules, ωB97M-V missed three of our five marks. Its reaction enthalpies are off by 7 kJ/mol on average (8%) in 27 cases with no transition metal, which passed, and by 20 (24%) in 14 with one, which missed. Its 16 rates of abstraction are off threefold on average, which passed. Its 12 other rates are off twentyfold, and their changes between like cases by 106%, which missed. The worst are its only two of transition metals: Ti(NMe2)4 with NH3 is ten million times too slow, for no known reason, and Fe(CO)4 with H2, which changes spin, 20,000 times too fast. Its 20 activation energies are off by 7 kJ/mol (42%), which missed. In that order CCSD(T), which lacks that Ti case, is off by 6%, 16%, elevenfold, eightfold and 21%. Four more cases have no calculated rate. Nearly all the rates are of silanes and germanes, and none is of Mo, W, Ru, Rh or Ir, nor of an exchange between centres, a silylation, an addition to an oxo or a transfer of O.", "In 47 random cases with a rate, most of them small, a separate search from other random starts gave one over ten times higher in 1 (2%), by 300,000 times, and over ten times lower in 2.", "DFT refines only the potential's lowest saddle for a stage, unless that fails. ", "No site's model was checked against a measurement on a surface. So a small difference between two sites may be chance."], "molecules": {"Hf(N(CH3)2)4": {"spin": "singlet", "reacting_bonds": ["Hf–N 2.05 Å, order 1.04"], "charges_e": ["Hf +0.70"], "dipole_D": 0.01, "symmetry_number": 2}, "SiH3NHSiH3": {"spin": "singlet", "reacting_bonds": ["H–N 1.01 Å, order 0.91"], "dipole_D": 0.92, "symmetry_number": 2}, "Hf(N(SiH3)2)(N(CH3)2)3": {"spin": "singlet", "reacting_bonds": ["Hf–N 2.09 Å, order 0.88"], "charges_e": ["Hf +0.72"], "dipole_D": 2.37, "symmetry_number": 1}, "HN(CH3)2": {"spin": "singlet", "reacting_bonds": ["H–N 1.01 Å, order 0.98"], "dipole_D": 1.07, "symmetry_number": 1}}, "reaction_enthalpy_at_298_K_kJ_mol": {"ωB97M-V": -32.5, "PW6B95-D3(BJ)": -37.0, "PBE0-D3(BJ)": -33.5, "r²SCAN-D4": -31.6, "range": "5.4 kJ/mol, 16% of their mean size", "signs": "agree"}, "of_which_zero_point_kJ_mol": 7.8, "reaction_entropy_at_298_K_J_mol_K": -12.3, "ωB97M-V_reaction_free_energy_at_1_bar_kJ_mol": {"100 °C": -28.5, "200 °C": -28.2, "300 °C": -28.0, "400 °C": -27.9}, "paths": [{"whole_spin": "singlet", "tries": 224, "path": "The lowest found. A lower one may exist.", "stages": [{"saddle_between": "the reactants' complex and the products' complex, by descents on the potential, whose saddle is like this one", "imaginary_mode_cm-1": "1007i", "enthalpy_over_the_free_reactants_at_298_K_kJ_mol": {"ωB97M-V": -13.5, "PW6B95-D3(BJ)": -13.7, "PBE0-D3(BJ)": -19.4, "r²SCAN-D4": -17.6, "range": "5.9 kJ/mol, 37% of their mean size", "signs": "agree"}, "of_which_zero_point_kJ_mol": 0.9, "entropy_at_298_K_J_mol_K": -215.1, "parting": ["Hf–N 2.22 Å, order 0.66", "H–N 1.20 Å, order 0.52"], "forming": ["Hf–N 2.41 Å, order 0.39", "H–N 1.42 Å, order 0.31"], "charge_on_the_first_reactants_atoms_e": 0.11, "structure_Å": "Hf 0.00 0.00 0.00; C 0.71 0.92 3.04; H -0.06 0.19 3.33; H 1.66 0.62 3.53; H 0.42 1.90 3.47; N 0.84 0.98 1.61; C 1.85 1.94 1.20; H 2.85 1.69 1.60; H 1.60 2.97 1.54; H 1.94 1.97 0.10; C -1.36 2.60 -0.55; H -0.80 3.54 -0.41; H -2.27 2.83 -1.13; H -1.69 2.27 0.45; N -0.55 1.58 -1.19; C -0.02 2.01 -2.46; H 0.59 1.21 -2.92; H -0.82 2.26 -3.18; H 0.62 2.91 -2.36; C 2.83 -1.35 0.08; H 3.00 -2.44 0.07; H 2.70 -1.04 1.13; H 3.74 -0.87 -0.31; N 1.66 -0.98 -0.69; C 1.79 -1.33 -2.09; H 0.88 -1.05 -2.65; H 1.95 -2.41 -2.24; H 2.64 -0.80 -2.57; C -2.56 -0.32 2.00; H -2.94 0.50 1.37; H -3.41 -1.00 2.20; H -2.25 0.11 2.97; N -1.46 -1.01 1.33; C -0.98 -2.16 2.07; H -0.15 -2.65 1.53; H -1.78 -2.92 2.21; H -0.60 -1.90 3.08; Si -1.10 -3.08 -1.66; H -2.25 -4.00 -1.46; H -0.75 -3.10 -3.10; H 0.04 -3.58 -0.86; N -1.51 -1.47 -1.16; H -1.77 -1.42 0.01; Si -2.60 -0.57 -2.17; H -1.92 0.04 -3.34; H -3.65 -1.48 -2.71; H -3.29 0.47 -1.36"}], "lowest_complexes_found": [{"what": "the products' complex", "enthalpy_over_the_free_reactants_at_298_K_kJ_mol": {"ωB97M-V": -107.0, "PW6B95-D3(BJ)": -107.0, "PBE0-D3(BJ)": -99.8, "r²SCAN-D4": -97.9, "range": "9.1 kJ/mol, 9% of their mean size", "signs": "agree"}, "entropy_at_298_K_J_mol_K": -213.2, "parting": ["Hf–N 2.48 Å, order 0.32", "H–N 3.06 Å, order 0.00"], "forming": ["Hf–N 2.12 Å, order 0.82", "H–N 1.02 Å, order 0.93"], "other_bonds_between_the_two": ["Hf–Si 3.13 Å, order 0.14"], "charge_on_the_first_reactants_atoms_e": 0.23}, {"what": "the reactants' complex", "enthalpy_over_the_free_reactants_at_298_K_kJ_mol": {"ωB97M-V": -42.8, "PW6B95-D3(BJ)": -46.7, "PBE0-D3(BJ)": -40.9, "r²SCAN-D4": -35.0, "range": "11.7 kJ/mol, 28% of their mean size", "signs": "agree"}, "entropy_at_298_K_J_mol_K": -231.8, "parting": ["Hf–N 2.22 Å, order 0.56", "H–N 1.02 Å, order 0.88"], "forming": ["Hf–N 2.37 Å, order 0.41", "H–N 2.94 Å, order 0.00"], "other_bonds_between_the_two": ["N–Si 2.04 Å, order 0.55"], "charge_on_the_first_reactants_atoms_e": 0.13}]}], "rates": {"°C": [100, 200, 300, 400], "log10_rate_constant_cm3_per_molecule_and_s": {"ωB97M-V": [-15.6, -15.7, -15.7, -15.6], "PW6B95-D3(BJ)": [-15.6, -15.7, -15.7, -15.6], "PBE0-D3(BJ)": [-14.8, -15.0, -15.1, -15.2], "r²SCAN-D4": [-15.0, -15.2, -15.3, -15.3], "range": [0.8, 0.7, 0.6, 0.4]}, "ωB97M-V_log10_chance_per_collision": [-6.1, -6.2, -6.2, -6.2], "ωB97M-V_limited_at_300_°C_by": "a saddle", "ωB97M-V_tunnelling_factor_at_the_highest_saddle": [1.0, 1.0, 1.0, 1.0]}, "doubts": ["Some of these results are doubtful; see the notes after them."], "notes_on_the_results": {"doubts": ["Its highest saddle lies below the free reactants in electronic energy, where transition-state theory overstates the rate. No barrier was sought on the way into the complex before it."]}, "run_times": ["search over shapes, conformers and spins, with the learned potential OrbMol-v2, 2 runs (37 atoms): 149 to 169 s each on 16 vCPUs (AMD EPYC).", "ωB97X-D3(BJ) relaxations and vibrations, and single points in four functionals, in PySCF (37 atoms): 4,979 s on 16 vCPUs (Intel Xeon).", "search over shapes, conformers and spins, with the learned potential OrbMol-v2, 2 runs (10 atoms): 15 to 25 s each on 4 vCPUs (AMD EPYC).", "ωB97X-D3(BJ) relaxations and vibrations, and single points in four functionals, in PySCF, 2 runs (10 atoms): 95 to 154 s each on 4 vCPUs (AMD EPYC, Intel Xeon).", "ωB97X-D3(BJ) relaxations and vibrations, and single points in four functionals, in PySCF (37 atoms): 4,556 s on 32 vCPUs (AMD EPYC).", "search for a reaction's path, with the learned potential OrbMol-v2 (47 atoms): 3,217 s on 16 vCPUs (AMD EPYC).", "ωB97X-D3(BJ) saddle search and vibrations, and single points in four functionals, in PySCF (47 atoms): 13,786 s on 32 vCPUs (AMD EPYC).", "ωB97X-D3(BJ) relaxation of a complex, its vibrations, and single points in four functionals, in PySCF, 2 runs (47 atoms): 10,182 to 10,835 s each on 32 vCPUs (AMD EPYC).", "search for a reaction's path, with the learned potential OrbMol-v2 (47 atoms): 2,737 s on 32 vCPUs (AMD EPYC)."]}